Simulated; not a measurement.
{"series": "Local modes of C_O–H_i in bixbyite In₂O₃, by charge", "what_changes": "the charge", "about": "These values are gathered from the members' own records, and the series may have further members that aren't given here. A pair of members is compared in the methods that have both. The methods disagree on it if two put it in opposite orders, each by more than any stated margin, and it's otherwise too close to tell if one is within that margin. Signs are counted likewise. A percentage is null where the mean size is within the margin. Agreement between methods doesn't show that they're right.", "quantities": [{"quantity": "the harmonic wavenumber of the highest local vibrational mode of the defect's light atoms and their neighbours, in cm⁻¹", "methods_and_checks": ["Plane-wave PAW DFT in VASP, by finite displacements, in cells of 64 to 224 sites. Each method relaxes the defect itself, on one fixed lattice. A mode counts as local only outside the host's phonon bands, so a defect with none may still vibrate faster than one whose mode lies in a gap between them. Another method's value is for the mode that is highest in r²SCAN, though it may not be that method's own highest. It's r²SCAN's value times their ratio, which may be from a smaller cell or fewer k-points. A small v is a vacancy. For modes of H, r²SCAN passed a check against 43 measured lines, mostly stretches, in Si, Ge, III–V and II–VI compounds and oxides. Taking the anharmonic fundamental where one is given, it was 3.3% off on average and 12% at worst, and its changes between defects in one host were 15% off, with the right sign in all 61 that were over 3%. Ten of those stretches have only a harmonic value, which was 5% too high on average. With the same anharmonic shifts, HSE06 was about 4% off (mostly too high), PBEsol 6% (mostly too low) and RPBE 3%."], "members": [{"member": "-1", "note": "In r²SCAN it lies 385% above the host's phonon bands. The light atom with the largest share is H (93%), which is nearest to C at 1.09 Å.", "r²SCAN": 3044.0, "HSE06": 3065.0, "PBEsol": 2916.0, "RPBE": 2999.0}, {"member": "+1", "note": "In r²SCAN it lies 354% above the host's phonon bands. The light atom with the largest share is H (93%), which is nearest to C at 1.11 Å and In at 2.07 Å.", "r²SCAN": 2849.0, "HSE06": 2894.0, "PBEsol": 2760.0, "RPBE": 2837.0}], "agreement": {"margin": 10.0, "all methods": {"on_each_member's_sign": {"agree": 2, "disagree": 0}, "on_each_pair's_order": {"agree": 1, "disagree": 0}}, "HSE06 against r²SCAN": {"on_each_member's_sign": {"agree": 2, "disagree": 0}, "on_each_pair's_order": {"agree": 1, "disagree": 0}, "mean_difference": 33.0, "mean_absolute_difference_as_percent_of_the_mean_size": 1.1, "mean_absolute_difference_in_changes_between_members_as_percent_of_their_mean_size": 12.3}, "PBEsol against r²SCAN": {"on_each_member's_sign": {"agree": 2, "disagree": 0}, "on_each_pair's_order": {"agree": 1, "disagree": 0}, "mean_difference": -108.0, "mean_absolute_difference_as_percent_of_the_mean_size": 3.7, "mean_absolute_difference_in_changes_between_members_as_percent_of_their_mean_size": 20.0}, "RPBE against r²SCAN": {"on_each_member's_sign": {"agree": 2, "disagree": 0}, "on_each_pair's_order": {"agree": 1, "disagree": 0}, "mean_difference": -28.5, "mean_absolute_difference_as_percent_of_the_mean_size": 1.0, "mean_absolute_difference_in_changes_between_members_as_percent_of_their_mean_size": 16.9}}}]}